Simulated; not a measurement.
{"formula": "TlSr4Al2O9", "space_group": "I4/mmm", "property": "a calculation that gave no result", "of": {"calculation": "the spins' linear response", "settings": {"transition": "Curie", "functional": "r2SCAN"}}, "method": {"name": "the spins' linear response, for the crystal as relaxed in r²SCAN", "program": "dft"}, "notes": ["The remaining notes are on the crystal's structure and ground state.", "Without a U, r²SCAN can turn an insulating oxide or halide with moments into a metal.", "r²SCAN can give a metal moments that are too large, or that the real one lacks, and can choose the wrong order."], "caution": "The crystal's structure or ground state is in some doubt; see the notes after the results.", "structure": {"cell": {"a": 3.67, "c": 31.285}, "sites": [["Tl", "2a", 0, 0, 0], ["Sr", "4e", 0, 0, 0.2928], ["Sr", "4e", 0, 0, 0.4169], ["Al", "4e", 0, 0, 0.153], ["O", "2b", 0, 0, 0.5], ["O", "4e", 0, 0, 0.0655], ["O", "4e", 0, 0, 0.2119], ["O", "8g", 0, 0.5, 0.1435]], "relaxed_in": "r²SCAN", "starting_structure": "a guess, made by putting other elements into another crystal's structure, and relaxing or resizing it with learned potentials"}, "ground_state": {"method": "r²SCAN", "program": "dft", "energy_above_hull_meV_per_atom": 11, "magnetic_order": "ferromagnetic", "kind_of_order_is_decided_in_this_method": false}, "notes_on_the_results": {"notes": ["The calculation in r²SCAN gave no ordering temperature. The response couldn't be completed, as happens where a moment dies on the finer mesh or the state is unstable, so there are no values.", "The remaining notes are on the crystal's structure and ground state.", "The crystal's relaxation began in space group Fmm2 with 16 atoms in the primitive cell, and ended within 0.03 Å of the higher symmetry of space group I4/mmm.", "The magnetic order is undecided, since the lowest states are too close to rank with confidence.", "The ground state's Fermi level lies about 0.6 eV below a gap of about 1.6 eV, with 1 hole between them for every 16 atoms."]}, "run_times": {"this_calculation": ["r²SCAN single point (16 atoms, 81 k-points, spin-polarised, light settings): 40 s on 4 vCPUs (Intel Xeon).", "r²SCAN single point with exchange couplings, stopped by an error (16 atoms, 495 k-points, spin-polarised): 17 min on 16 vCPUs (Intel Xeon).", "Together these used 4.6 vCPU-hours."]}}